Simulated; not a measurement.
{"material": "Fm-3m MgO(100) on R-3m CuGaO₂(01-12)", "family": "junctions of semiconductors and insulators", "design": {"substrate": "CuGaO2", "film": "MgO", "fit": 1}, "method": "One abrupt interface between two stoichiometric slabs in vacuum, at 0 K, with the film strained to the substrate. Indices are on the axes of each space group's standard setting. Each crystal was relaxed beforehand in r²SCAN+rVV10 in VASP. The learned potential PET-MAD ranked its faces and endings, and with D3 chose the arrangement, and but for magnetic metals and some other magnets set the film's thinning and inner displacements and each slab's far face, which DFT holds as they are. r²SCAN+rVV10 in our DFT code (PAW, 480 eV, dipole correction) relaxed up to 6 Å on each side of the interface, and the same atoms of each slab alone, for up to three pairs of endings. The values are those of the pair with the highest work of separation less the cost of its two cuts, which is the potential's less what the bare slabs gain in DFT. Band edges are those of the unstrained bulk crystals in HSE06, plus any spin–orbit shift from r²SCAN in VASP, lined up by the atoms' potentials in each slab's middle, and followed to the interface along any field there.", "check_against_measurements": {"summary": "The valence offsets were compared with published measurements on 103 pairs, whatever face was measured, and the conduction offsets on 40, many of them derived from measured gaps. They were 0.91 and 0.93 eV off (root mean square). Half of the valence offsets were within 0.38 eV, but 19 missed by over 1 eV, and the worst by 3.9 eV. Sorted afterwards, those with a face that is said to be made neutral by a partly filled plane, or with a warning of a field, did no better than predicting no change, and those with a gap of over 6 eV were about 1.2 eV off. The work and the dipole are unchecked. About a fifth of the library was added after this comparison: most of its magnets, ordered alloys and semimetals, every crystal of over 24 atoms, and those with Pr, Nd or a noble gas.", "properties": {"valence offset": {"bar": "missed, with a mean error in a change of 0.92 eV, against a bar of 0.35 and 1.76 for predicting no change", "least_change_taken_as_resolved": "0.95 eV"}, "conduction offset": {"bar": "missed, with a mean error in a change of 0.70 eV, against a bar of 0.35 and 1.42 for predicting no change", "least_change_taken_as_resolved": "0.95 eV"}}}, "known_limit": "Our DFT code often warns that a k-mesh, which is shifted off Γ, lacks the crystal's symmetry. For 107 bulk crystals with that warning, the HSE06 gaps were within 0.1 eV of VASP's. Its effect on the slabs is untested.", "warnings": ["Nothing tests how far the two crystals would react in time, or whether this interface could be grown. Other faces, endings or oxygen contents can give very different values."], "substrate": {"formula": "CuGaO2", "space_group": "R-3m", "lattice_lengths_A": [2.96, 2.96, 17.18], "face": "(01-12)", "cells_in_the_ending": 1, "outer_planes_before_relaxing": "O, CuGa at 0.5 Å, O at 1.1 Å, O at 2.5 Å", "on_the_relaxed_bare_face": "each element's outermost atom lies at a depth of 0.0 Å for O, 0.6 Å for Cu and 0.6 Å for Ga", "hse06_gap_eV": 2.44, "r2scan_rvv10_gap_without_spin_orbit_coupling_eV": 1.27, "spin_orbit_coupling_included": true, "bare_ionisation_energy_eV": 5.92, "bare_electron_affinity_eV": 3.48}, "film": {"formula": "MgO", "space_group": "Fm-3m", "lattice_lengths_A": [4.185, 4.185, 4.185], "face": "(100)", "cells_in_the_ending": 1, "outer_planes_before_relaxing": "MgO, MgO at 2.1 Å", "on_the_relaxed_bare_face": "each element's outermost atom lies at a depth of 0.0 Å for O and 0.0 Å for Mg", "note": "The lattice lengths are the unstrained crystal's, and the bare levels the strained film's.", "hse06_gap_eV": 6.69, "r2scan_rvv10_gap_without_spin_orbit_coupling_eV": 5.78, "spin_orbit_coupling_included": false, "bare_ionisation_energy_eV": 6.34, "bare_electron_affinity_eV": -0.35}, "fit": "2 cells of MgO(100) on 1 of CuGaO₂(01-12), with [011] along [2-1-10], in 17.7 Å² and 72 atoms; the film is strained by +1.0% and +0.0% in the plane and +0.0% along its normal", "values": {"valence_offset_eV": -2.13, "conduction_offset_eV": 2.12, "work_of_separation_J_per_m2": 1.59, "shortest_distance_across_A": 1.98, "interface_dipole_eV": -1.71, "alignment": "straddling (type I), with the lower conduction edge in CuGaO₂ and the higher valence edge in CuGaO₂"}, "standard_errors": {}, "definitions": {"valence_offset_eV": "The film's valence edge less the substrate's.", "conduction_offset_eV": "The film's conduction edge less the substrate's.", "work_of_separation_J_per_m2": "The energy to part the interface into two relaxed slabs, with the film still strained.", "shortest_distance_across_A": "The shortest distance between an atom of the substrate and one of the film.", "interface_dipole_eV": "How far joining raises the film's levels against the substrate's, from where a common vacuum level puts them."}, "search": ["the learned potential PET-MAD, with D3's dispersion, relaxed 32 placings, and has a work of separation of 1.71 J/m² for this one", "CuGaO₂ ends, before relaxing and in one cell of its face, in O, CuGa at 0.5 Å, O at 1.1 Å, O at 2.5 Å", "MgO ends, before relaxing and in one cell of its face, in MgO, MgO at 2.1 Å"], "other_endings": [], "bonding": "shortest distance across 1.98 Å (Mg–O, the film's atom first); contacts within 1.17 times their covalent radii and 0.7 Å of both atoms' shortest: Mg–O 5.7 per nm² at 1.98 Å, O–Ga 5.7 per nm² at 2.10 Å, Mg–Cu 5.7 per nm² at 2.92 Å", "structure": {"cell_A": [[2.96, 0.0, 0.0], [0.0, 5.976, 0.0], [0.0, 0.0, 53.76]], "symbols": "O Cu Ga O O Cu Ga O O Cu Ga O O Cu Ga O O Cu Ga O O Cu Ga O O Cu Ga O O Cu Ga O O Cu Ga O Mg O Mg O Mg O Mg O Mg O Mg O Mg O Mg O Mg O Mg O Mg O Mg O Mg O Mg O Mg O Mg O Mg O Mg O", "substrate_atoms": 36, "positions_from_the_learned_potential_A": [[2.96, 1.85, 7.34], [0.0, 0.08, 7.91], [1.48, 2.86, 7.92], [0.0, 4.23, 8.29], [1.48, 2.61, 9.84], [1.48, 0.84, 10.34], [2.96, 3.85, 10.28], [1.48, 5.04, 10.81], [0.0, 3.35, 12.21], [0.0, 1.58, 12.74], [1.48, 4.57, 12.74], [2.96, 5.78, 13.27], [1.48, 4.09, 14.67], [1.48, 2.31, 15.2], [0.0, 5.3, 15.2], [1.48, 0.54, 15.73], [0.0, 4.82, 17.13], [0.0, 3.04, 17.66], [1.48, 0.06, 17.66], [2.96, 1.27, 18.19], [1.48, 5.55, 19.58], [1.48, 3.78, 20.11], [0.0, 0.79, 20.11], [1.48, 2.0, 20.64], [0.0, 0.31, 22.04], [0.0, 4.51, 22.57], [1.48, 1.52, 22.57], [0.0, 2.73, 23.09], [1.48, 1.05, 24.51], [1.48, 5.23, 24.98], [2.96, 2.28, 25.02], [1.48, 3.45, 25.5], [2.96, 1.87, 27.11], [2.96, 0.03, 27.08], [1.48, 3.15, 27.49], [2.96, 4.32, 27.75], [2.96, 1.46, 46.41], [1.48, 5.95, 46.42], [1.48, 5.95, 44.32], [2.96, 1.46, 44.3], [2.96, 4.45, 42.23], [1.48, 5.95, 42.22], [1.48, 5.95, 40.14], [0.0, 4.45, 40.14], [0.0, 1.46, 38.05], [1.48, 5.95, 38.05], [1.48, 5.95, 35.96], [0.0, 1.46, 35.96], [0.0, 1.47, 33.87], [1.48, 5.94, 33.88], [1.48, 5.96, 31.79], [2.96, 1.49, 31.8], [2.96, 1.41, 29.66], [1.48, 5.97, 29.79], [2.96, 4.45, 46.41], [1.48, 2.96, 46.42], [1.48, 2.96, 44.32], [2.96, 4.45, 44.3], [2.96, 1.46, 42.23], [1.48, 2.96, 42.22], [1.48, 2.96, 40.14], [0.0, 1.46, 40.14], [0.0, 4.45, 38.05], [1.48, 2.96, 38.05], [1.48, 2.96, 35.96], [0.0, 4.45, 35.96], [0.0, 4.45, 33.86], [1.48, 2.96, 33.88], [1.48, 2.95, 31.76], [2.96, 4.43, 31.78], [2.96, 4.53, 29.7], [1.48, 2.9, 29.59]], "relaxed_positions_A": [[2.96, 1.85, 7.34], [0.0, 0.08, 7.91], [1.48, 2.86, 7.92], [0.0, 4.23, 8.29], [1.48, 2.61, 9.84], [1.48, 0.84, 10.34], [2.96, 3.85, 10.28], [1.48, 5.04, 10.81], [0.0, 3.35, 12.21], [0.0, 1.58, 12.74], [1.48, 4.57, 12.74], [2.96, 5.78, 13.27], [1.48, 4.09, 14.67], [1.48, 2.31, 15.2], [0.0, 5.3, 15.2], [1.48, 0.54, 15.73], [0.0, 4.82, 17.13], [0.0, 3.04, 17.66], [1.48, 0.06, 17.66], [2.96, 1.27, 18.19], [1.48, 5.55, 19.58], [1.48, 3.78, 20.11], [0.0, 0.79, 20.11], [1.48, 2.0, 20.64], [0.0, 0.31, 22.04], [0.0, 4.51, 22.57], [1.48, 1.52, 22.57], [-0.0, 2.73, 23.08], [1.48, 1.06, 24.5], [1.48, 5.25, 24.97], [2.96, 2.29, 25.02], [1.48, 3.47, 25.48], [2.96, 1.87, 27.05], [2.96, 0.04, 27.11], [1.48, 3.15, 27.48], [2.96, 4.32, 27.74], [2.96, 1.44, 46.44], [1.48, 5.93, 46.46], [1.48, 5.93, 44.36], [2.96, 1.44, 44.34], [2.96, 4.43, 42.27], [1.48, 5.93, 42.25], [1.48, 5.93, 40.18], [-0.0, 4.43, 40.18], [-0.0, 1.44, 38.09], [1.48, 5.93, 38.09], [1.48, 5.93, 35.99], [-0.0, 1.44, 35.99], [-0.0, 1.45, 33.9], [1.48, 5.92, 33.9], [1.48, 5.93, 31.82], [2.96, 1.47, 31.81], [2.96, 1.39, 29.7], [1.48, 5.95, 29.8], [2.96, 4.43, 46.44], [1.48, 2.94, 46.46], [1.48, 2.94, 44.36], [2.96, 4.43, 44.34], [2.96, 1.44, 42.27], [1.48, 2.94, 42.25], [1.48, 2.94, 40.18], [-0.0, 1.44, 40.18], [-0.0, 4.43, 38.09], [1.48, 2.94, 38.09], [1.48, 2.94, 35.99], [-0.0, 4.43, 35.99], [-0.0, 4.43, 33.9], [1.48, 2.94, 33.91], [1.48, 2.93, 31.8], [2.96, 4.4, 31.8], [2.96, 4.51, 29.71], [1.48, 2.87, 29.56]], "largest_force_eV_per_A": 0.048}, "run_times": ["structure search with the learned potential PET-MAD and D3 (72 atoms): 101 s on 16 vCPUs (Intel Xeon).", "r²SCAN+rVV10 potentials and edges of a bulk crystal in our DFT code, 2 runs (2 to 4 atoms): 4 to 6 s each on 16 vCPUs (AMD EPYC, Intel Xeon).", "HSE06 band edges of a bulk crystal in our DFT code, 2 runs (2 to 4 atoms): 4 to 13 s each on 16 vCPUs (AMD EPYC, Intel Xeon).", "r²SCAN+rVV10 relaxation of a slab in our DFT code, 3 runs (36 to 72 atoms): 44 to 239 s each on 16 vCPUs (AMD EPYC).", "r²SCAN+rVV10 single point of a slab in our DFT code, 3 runs (36 to 72 atoms): 17 to 111 s each on 16 vCPUs (AMD EPYC)."]}